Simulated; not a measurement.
{"property": "energy of slip along a plane", "host": "BAs", "host_structure": "zinc-blende", "slip": "slip by 1/2[1 -1 0] on (1 1 0)", "series": ["The slip by 1/2[1 -1 0] on (1 1 0) in zinc-blende crystals", "Slip in zinc-blende BAs"], "definition": "It's the generalised stacking-fault energy: the excess over the perfect crystal, for each unit of area, as the crystal above a plane slips on that below. Its highest value is the unstable fault energy, and isn't a dislocation's Peierls barrier. On the straight path the atoms and the cell relax only along the normal. Its second half mirrors its first. On the free path they also relax sideways, at right angles to the vector. No atom relaxes along the vector, and the plane keeps its smallest cell, so a lower route may exist.", "method": "r²SCAN, with plane waves and PAW, in a leaning periodic cell of 26 atoms with no vacuum, and one slip plane in its 22 Å. The learned potential PET-MAD mapped 143 shifts, up to 1.2 Å to either side of the straight path. Its lowest route gave the free path's starts. The plane waves faded out smoothly about a cutoff of 390 eV, with Gaussian smearing of 0.05 eV, and energies are taken to zero width. It was relaxed on 8×6×1 k-points, and its energy is on 14×10×1. The DFT code's search for lower electronic states ran on each final structure, and included magnetic ones. HSE06, PBEsol and LDA repeated the highest points as single points on r²SCAN's structures, at 300, 300 and 300 eV. The structures were scaled by 0.997 for PBEsol and 0.989 for LDA, which brings the pure host to that functional's own volume. HSE06 took the coarser mesh, and its energies add r²SCAN's change from that to the finer one. There is no spin–orbit coupling, and no vibration or temperature. Neighbours are listed out to 2.53 Å, or to 1.22 times the nearest one's distance if that is more.", "known_errors": "The energy of slip hasn't been checked against measurements. Cells half as long again moved six curves' tops by 0.3% on average. A search on a wider grid, with about four times the points, found no lower unbroken path for any of 20 curves drawn at random.", "doubts": ["Some of these results are doubtful; see the notes after them."], "geometry_r2SCAN": {"vector_in_the_printed_cells_ang": [3.383, 0.0, 0.0], "its_length_ang": 3.383, "gap_between_the_atomic_planes_ang": 1.692}, "straight_path": {"highest_energy_mJ_per_m2": {"r2SCAN": 3908, "HSE06": 4138, "PBEsol": 4070, "LDA": 4294}, "agreement": "The methods agree on the sign. They span 386, or 9% of their mean size.", "its_share_of_the_vector": 0.5, "steepest_slope_r2SCAN_GPa": 39.95, "curve_r2SCAN": {"share_of_the_vector": [0.083, 0.167, 0.25, 0.333, 0.417, 0.5], "energy_mJ_per_m2": [189, 761, 1675, 2782, 3711, 3908], "restoring_stress_GPa": [13.57, 26.77, 37.32, 39.01, 23.16, 0.0], "expansion_along_the_normal_ang": [0.0, -0.01, -0.01, 0.04, 0.24, 1.67], "gap_on_the_mesh_eV": [1.33, 1.07, 0.62, 0.09, 0.0, 0.33], "shortest_distance_across_the_plane_ang": ["As–B 2.09", "As–B 2.13", "As–B 2.23", "As–B 2.41", "As–B 2.73", "As–As 3.83"]}, "at_the_highest_point_r2SCAN": {"on_the_coarser_mesh_mJ_per_m2": 3908, "nearest_inequivalent_atoms": [{"element": "B", "height_ang": -2.05, "neighbours_ang": "1 As at 1.932, 2 As at 2.105", "bader_charge_e": 0.12}, {"element": "As", "height_ang": -1.68, "neighbours_ang": "2 B at 2.105, 1 B at 2.223", "bader_charge_e": -0.12}, {"element": "As", "height_ang": 1.31, "neighbours_ang": "2 B at 2.105, 1 B at 2.223", "bader_charge_e": -0.12}, {"element": "B", "height_ang": 1.68, "neighbours_ang": "1 As at 1.933, 2 As at 2.105", "bader_charge_e": 0.12}, {"element": "B", "height_ang": 3.18, "neighbours_ang": "1 As at 2.064, 2 As at 2.072, 1 As at 2.223", "bader_charge_e": 0.18}, {"element": "As", "height_ang": 3.2, "neighbours_ang": "1 B at 1.933, 3 B at 2.073", "bader_charge_e": -0.19}], "cell_ang": [[3.383, 0.0, 0.0], [0.0, 4.785, 0.0], [0.0, -2.392, 23.662]], "atoms_ang": ["B 1.692 2.392 -0.055", "As 0.000 3.588 -0.053", "B 0.000 0.000 1.637", "As 1.692 1.196 1.638", "B 1.692 2.392 3.328", "As 0.000 3.588 3.329", "B 0.000 0.000 5.005", "As 1.692 1.196 5.034", "B 1.692 2.392 6.716", "As 0.000 3.588 6.701", "B 0.000 0.000 8.219", "As 1.692 1.196 8.590", "B 0.000 2.392 11.952", "As 1.692 -1.196 11.581", "B 1.692 0.000 13.455", "As 0.000 1.196 13.470", "B 0.000 2.392 15.166", "As 1.692 -1.196 15.137", "B 1.692 0.000 16.842", "As 0.000 1.196 16.842", "B 0.000 2.392 18.534", "As 1.692 -1.196 18.533", "B 1.692 0.000 20.225", "As 0.000 1.196 20.225", "B 0.000 2.392 21.917", "As 1.692 -1.196 21.916"]}}, "free_path": "It leapt 2.4 Å sideways between two points, past a ridge that wasn't calculated, so it gives no barrier.", "perfect_crystal_r2SCAN": {"space_group": "F-43m (216)", "unstrained_cell_to_which_the_indices_refer": {"a_ang": 4.785, "b_ang": 4.785, "c_ang": 4.785, "alpha": 90.0, "beta": 90.0, "gamma": 90.0}, "bulk_modulus_at_fixed_shape_and_sites_GPa": 141, "unstrained_gap_eV": 1.38, "atoms": [{"element": "B", "neighbours_ang": "4 As at 2.072", "bader_charge_e": 0.21}, {"element": "As", "neighbours_ang": "4 B at 2.072", "bader_charge_e": -0.21}]}, "notes_on_the_results": {"doubts": ["On the straight path the crystal came apart at 0.50 of the vector, so the energy there is that of two constrained faces, and no barrier to slip."]}, "run_times": ["r²SCAN relaxation of the perfect crystal, in the DFT code (2 atoms): 7 s on 8 vCPUs (AMD EPYC).", "a search of paths of slip on the learned potential PET-MAD (16 atoms): 42 s on 16 vCPUs (AMD EPYC).", "r²SCAN single points of the perfect crystal, in the DFT code (26 atoms): 227 s on 8 vCPUs (Intel Xeon).", "r²SCAN relaxations and single points along a slip, in the DFT code, 19 runs (26 atoms): 109 to 551 s each on 16 vCPUs (AMD EPYC, Intel Xeon, Intel Xeon 6975P-C).", "HSE06 single points on r²SCAN's structures, in the DFT code (26 atoms): 388 s on 16 vCPUs (Intel Xeon 6975P-C).", "PBEsol search for the perfect crystal's volume, in the DFT code (2 atoms): 7 s on 8 vCPUs (AMD EPYC).", "PBEsol single points on r²SCAN's structures, in the DFT code (26 atoms): 136 s on 16 vCPUs (Intel Xeon 6975P-C).", "LDA search for the perfect crystal's volume, in the DFT code (2 atoms): 5 s on 8 vCPUs (Intel Xeon).", "LDA single points on r²SCAN's structures, in the DFT code (26 atoms): 134 s on 16 vCPUs (Intel Xeon)."]}